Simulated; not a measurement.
{"formula": "Hf4Ni2Ga5", "space_group": "P2/m", "property": "orbital make-up of the electronic states", "method": {"name": "r²SCAN, with Löwdin's projections of the states", "program": "our DFT code", "known_error": "In our tests on 61 crystals, our DFT code and VASP agreed within 0.05 eV on a centre and 1 point on a share nine times in ten, but another choice of orbitals often changes a share by 10 to 60% of itself, and typically moves a centre by 0.1 eV, or by 0.3 for an early metal's d and 0.7 for a metal's p."}, "notes": ["Our DFT code projects the states on free atoms' orbitals, made orthogonal by Löwdin's method, and our own script averages over energy, so counts and shares are approximate.", "A shell's centre is the mean energy of the middle 80% of its filled states, over all its element's atoms, and its marks are the means around their 10% and 90% points. Its count includes its share of the bonds, so a formally empty shell has one too.", "Energies are from the Fermi level, and states are counted down to −12 eV, or −17 for Hf 5d, Ga 4s and Ga 4p. A shell may have gaps between its marks, so its centre is a mean and needn't be a level. Weight in a distant band can pull a mark far out, and the centre too.", "Densities of states are of both spins, and are converged to about 5%, except beside narrow peaks and in dips. Those at the Fermi level are averaged over about 0.1 eV, so beside a steep edge they take in its tail.", "The rest of the states lies in shells that aren't named, such as most elements' outer s, or in no orbital, as between the atoms. Most metals' empty p shells aren't projected on, so their neighbours' counts and shares take in part of that weight.", "These states are calculated without spin–orbit coupling, which would split Hf 5d."], "values": {"filled_shells": {"Hf 5d": {"electrons_per_atom": 3.1, "centre_eV": -2.58, "lower_mark_eV": -6.1, "upper_mark_eV": -0.4}, "Ni 3d": {"electrons_per_atom": 8.8, "centre_eV": -2.65, "lower_mark_eV": -3.8, "upper_mark_eV": -1.4}, "Ga 4s": {"electrons_per_atom": 1.1, "centre_eV": -6.82, "lower_mark_eV": -9.6, "upper_mark_eV": -2.8}, "Ga 4p": {"electrons_per_atom": 2.3, "centre_eV": -3.25, "lower_mark_eV": -7.7, "upper_mark_eV": -0.7}}, "states_at_the_fermi_level_per_eV_per_atom": 0.43, "mean_states_per_eV_per_atom_in_ranges_from_the_fermi_level": {"−1.5 to 0 eV": 0.58, "−0.3 to 0 eV": 0.48, "0 to 0.3 eV": 0.44, "0 to 1.5 eV": 0.45}, "shares_at_the_fermi_level_percent": {"Hf 5d": 53, "Ga 4p": 22, "Ni 3d": 16, "Ga 4s": 3, "the rest": 6}, "states_at_the_fermi_level_per_eV_per_atom_of_its_element": {"Hf 5d": 0.63, "Ni 3d": 0.39, "Ga 4s": 0.027, "Ga 4p": 0.21}}, "structure": {"cell": {"a": 6.757, "b": 3.218, "c": 8.519, "beta": 94.09}, "sites": [["Hf", "2m", 0.2612, 0, 0.5586], ["Hf", "2m", 0.3239, 0, 0.132], ["Ni", "2n", 0.428, 0.5, 0.3629], ["Ga", "1b", 0, 0.5, 0], ["Ga", "2n", 0.0511, 0.5, 0.3135], ["Ga", "2n", 0.3257, 0.5, 0.8457]], "relaxed_in": "r²SCAN", "starting_structure": "a guess, made by putting other elements into a structure that a learned potential had relaxed, and scaling its cell"}, "ground_state": {"method": "r²SCAN", "program": "our DFT code", "energy_above_hull_meV_per_atom": 108, "magnetic_order": "none"}, "notes_on_the_results": {"notes": ["Within 1.5 eV of the Fermi level the density of states, per eV and atom and averaged over about 0.1 eV, is highest (0.73) at the lower end of that range. Within 1.5 eV of the Fermi level it is lowest (0.35) at +1.00 eV."]}, "run_times": {"this_property": ["Our DFT code, r²SCAN single point with density of states (11 atoms, 330 k-points, 1,600-point k-mesh for the density of states): 97 s on 16 vCPUs (Intel Xeon)."]}}